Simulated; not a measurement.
{"series": "Diffusion of Co along grain boundaries of W (bcc)", "what_changes": "the boundary", "about": "These values are gathered from the members' own records, and the series may have further members that aren't given here. A pair of members is compared in the methods that have both. The methods disagree on it if two put it in opposite orders, each by more than any stated margin, and it's otherwise too close to tell if one is within that margin. Signs are counted likewise. A percentage is null where the mean size is within the margin. Agreement between methods doesn't show that they're right.", "quantities": [{"quantity": "activation energy in the easiest direction, in eV"}, {"quantity": "segregation energy of the lowest state, in eV (negative where it's bound)", "methods_and_checks": ["r²SCAN forms and saddles in the DFT code, from a learned potential's search, with the other methods as single points on those structures, scaled to their own lattices. They're at 0 K, with one defect in a small periodic cell. Each activation energy counts from the lowest state in its own cell, so a boundary that binds the mover can have a higher one than the crystal and still carry more. H, B, C, N and O were made to travel only as interstitials. This sort missed its lab check, of activation energies in metals. Differences between guests in one metal were off by 0.41 eV, or 148% of their measured size. Differences between metals' self-diffusion were off by 0.50 eV, or 54% of their measured size. Most guests' measurements are of the triple product, which includes segregation, and were compared with the route's top over the guest in the perfect crystal. The median of three of our higher-energy boundaries stood for a polycrystal. Each was taken in its easiest direction, though a real polycrystal needs the harder ones too."], "members": [{"member": "Σ3 (112)[1-10] symmetric tilt boundary", "r²SCAN": -0.41, "PBEsol": -0.45, "RPBE": -0.41}, {"member": "Σ5 (310)[001] symmetric tilt boundary", "r²SCAN": -0.8, "PBEsol": -1.34, "RPBE": -1.03}, {"member": "Σ3 (111)[1-10] symmetric tilt boundary", "r²SCAN": -1.55, "PBEsol": -1.93, "RPBE": -1.64}, {"member": "Σ9 (114)[1-10] symmetric tilt boundary", "r²SCAN": -1.3, "PBEsol": -1.68, "RPBE": -1.4}, {"member": "Σ5 (210)[001] symmetric tilt boundary", "r²SCAN": -1.7, "PBEsol": -2.18, "RPBE": -1.92}], "agreement": {"margin": 0.05, "PBEsol against r²SCAN": {"on_each_member's_sign": {"agree": 5, "disagree": 0}, "on_each_pair's_order": {"agree": 10, "disagree": 0}, "mean_difference": -0.364, "mean_absolute_difference_as_percent_of_the_mean_size": 31.6, "mean_absolute_difference_in_changes_between_members_as_percent_of_their_mean_size": 33.0}, "RPBE against r²SCAN": {"on_each_member's_sign": {"agree": 5, "disagree": 0}, "on_each_pair's_order": {"agree": 10, "disagree": 0}, "mean_difference": -0.128, "mean_absolute_difference_as_percent_of_the_mean_size": 11.1, "mean_absolute_difference_in_changes_between_members_as_percent_of_their_mean_size": 17.7}}}, {"quantity": "activation energy in the easiest direction less the perfect crystal's, in eV"}, {"quantity": "activation energy of that mover's dilute flux in the easiest direction less the perfect crystal's, in eV (with the segregation energy counted)"}]}